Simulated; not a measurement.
{"subject": "Segregation of Cl to the Σ13 (510)[001] symmetric tilt boundary of Mo (bcc)", "series": ["Guests at the Σ13 (510)[001] symmetric tilt boundary of Mo (bcc), in which the guest changes", "Cl at the grain boundaries of Mo (bcc), in which the boundary changes", "Cl at the Σ13 (510)[001] symmetric tilt boundary of bcc metals, in which the host changes"], "method": "Plane-wave PAW r²SCAN, at a cutoff of 450 eV, with no spin–orbit coupling, zero-point energy or entropy. The periodic cell has 126 sites and one guest for every 0.76 nm² of the boundary, 9.3 Å from its images. Its size is fixed, and its second boundary, whose atoms are held, is 13.2 Å away. The learned potential PET-MAD proposed forms at the boundary from 62 starts. r²SCAN relaxed 9 of those forms, mostly the likeliest to be lowest. The perfect crystal, in a cell of 128 sites, was searched likewise. The starts had the guest both on sites and in holes, and an atom that it replaces goes to the perfect crystal. A guest beside a vacancy wasn't tried, and a large one may lie lower there. Relaxations ran to 0.015 eV/Å, looser than the program's default, on 6 k-points with a Gaussian smearing of 0.25 eV. Each energy is a single point on 30 k-points, at a smearing of 0.15 eV, with a search for lower electronic states, extrapolated to no smearing. In those the program solves a few k-points and interpolates to the rest, which isn't its default, and the search's trials take a coarser mesh. The other cells' meshes are about as dense. The other methods are such single points on r²SCAN's lowest structures, scaled to their own volume of Mo: PBEsol (390 eV, lengths × 0.9932) and RPBE (390 eV, lengths × 1.008). Neighbours are an element's atoms up to 1.25 times as far as its nearest. A segregation energy is a form's energy less that of the guest's lowest form in the perfect crystal, so a negative one means that the boundary binds it. Whether the guest would dissolve or precipitate isn't tested.", "known_errors": "In our tests on 14 cases in metals, twice the area moved the lowest segregation energy by 0.04 eV on average (6% of the mean size, and at most 0.20 eV), and the change in the work of separation by 0.05 eV on average (5% of the mean size, and at most 0.39 eV). Harder searches on other potentials found a form over 0.05 eV lower, in the bulk or at the boundary, in none of 40 random cases, and on the faces in 1 of 40.", "lab_check": "This sort missed its lab check, of segregation energies in metals. Differences between guests' enthalpies in one metal were off by 0.43 eV, or 139% of their measured size. The median of three of our higher-energy boundaries stood for a polycrystal. Ours is the lowest site's energy at 0 K, while a measurement is made hot, and averages over many sites.", "clean_boundary": {"method": "r²SCAN", "crystal": "bcc", "sigma": 13, "disorientation_deg": 22.62, "energy_J_m2": 1.951, "excess_volume_A": 0.21, "work_of_separation_J_m2": 4.9, "roomiest_hole_radius_A": 2.31, "roomiest_hole_radius_in_the_bulk_A": 1.76, "repeat_in_coincidence_cells": 1, "found_by": "A search of 3,068 trials on interatomic potentials, ranked by the learned PET-MAD, varied the grains' slide, the boundary's number of atoms and its repeat, at the crystal's composition. r²SCAN relaxed the lowest candidates, and this is the lowest of those that ended soundly, or the simplest that ties with it."}, "in_the_perfect_crystal": [{"form": "in place of Mo", "r²SCAN": {"site_without_the_guest": {"neighbours": "14 Mo at a mean 2.91 Å", "Voronoi_volume_A3": 15.6}, "guest_off_that_site_A": 0.47, "guest_to_neighbours_A": {"Mo": [2.49, 2.49, 2.49, 2.49, 2.77, 3.04, 3.05, 3.05, 3.05]}, "guest_Voronoi_volume_A3": 15.7, "largest_move_of_the_host_A": 0.09, "guest_Bader_charge_e": -0.8}}], "at_the_boundary": [{"form": "in place of Mo, 0.8 Å from the plane", "such_places_per_nm2": 7.9, "r²SCAN": {"site_without_the_guest": {"neighbours": "10 Mo at a mean 2.78 Å", "Voronoi_volume_A3": 16.1}, "guest_off_that_site_A": 1.09, "guest_to_neighbours_A": {"Mo": [2.33, 2.34, 2.34, 2.36]}, "guest_Voronoi_volume_A3": 17.4, "largest_move_of_the_host_A": 0.22, "guest_Bader_charge_e": -0.8, "segregation_energy_eV": -2.56}}, {"form": "interstitial, on the plane", "such_places_per_nm2": 3.95, "r²SCAN": {"nearest_site_of_the_clean_cell_A": 2.07, "guest_to_neighbours_A": {"Mo": [2.4, 2.4, 2.42, 2.42, 2.72, 2.73, 2.74, 2.74]}, "guest_Voronoi_volume_A3": 14.2, "largest_move_of_the_host_A": 0.45, "guest_Bader_charge_e": -0.95, "segregation_energy_eV": -2.33}}, {"form": "interstitial, 0.2 Å from the plane", "such_places_per_nm2": 7.9, "r²SCAN": {"nearest_site_of_the_clean_cell_A": 1.33, "guest_to_neighbours_A": {"Mo": [2.35, 2.4, 2.44, 2.51, 2.6, 2.9]}, "guest_Voronoi_volume_A3": 16.3, "largest_move_of_the_host_A": 1.18, "guest_Bader_charge_e": -0.86, "segregation_energy_eV": -2.16}}, {"form": "interstitial, 0.5 Å from the plane", "such_places_per_nm2": 7.9, "r²SCAN": {"nearest_site_of_the_clean_cell_A": 1.69, "guest_to_neighbours_A": {"Mo": [2.27, 2.3, 2.3, 2.41]}, "guest_Voronoi_volume_A3": 15.9, "largest_move_of_the_host_A": 0.67, "guest_Bader_charge_e": -0.86, "segregation_energy_eV": -2.1}}, {"form": "in place of Mo, 1.4 Å from the plane", "such_places_per_nm2": 7.9, "r²SCAN": {"site_without_the_guest": {"neighbours": "12 Mo at a mean 2.89 Å", "Voronoi_volume_A3": 16.5}, "guest_off_that_site_A": 0.89, "guest_to_neighbours_A": {"Mo": [2.48, 2.48, 2.57, 2.58, 2.65, 3.04, 3.04]}, "guest_Voronoi_volume_A3": 17.4, "largest_move_of_the_host_A": 0.31, "guest_Bader_charge_e": -0.82, "segregation_energy_eV": -1.92}}, {"form": "in place of Mo, on the plane (the roomiest site)", "such_places_per_nm2": 3.95, "r²SCAN": {"site_without_the_guest": {"neighbours": "15 Mo at a mean 3.09 Å", "Voronoi_volume_A3": 18.9}, "guest_off_that_site_A": 1.1, "guest_to_neighbours_A": {"Mo": [2.56, 2.57, 2.58, 2.58, 2.83, 3.14, 3.15]}, "guest_Voronoi_volume_A3": 20.1, "largest_move_of_the_host_A": 0.14, "guest_Bader_charge_e": -0.73, "segregation_energy_eV": -1.66}}, {"form": "in place of Mo, on the plane (the tightest site)", "such_places_per_nm2": 3.95, "r²SCAN": {"site_without_the_guest": {"neighbours": "13 Mo at a mean 2.84 Å", "Voronoi_volume_A3": 15.0}, "guest_to_neighbours_A": {"Mo": [2.43, 2.43, 2.5, 2.5, 2.69, 2.7]}, "guest_Voronoi_volume_A3": 14.5, "largest_move_of_the_host_A": 0.27, "guest_Bader_charge_e": -0.89, "segregation_energy_eV": -0.96}}], "lowest_form": {"segregation_energy_eV": {"r²SCAN": -2.56, "PBEsol": -2.24, "RPBE": -2.27}, "agreement": "The methods agree on the sign. In r²SCAN, PBEsol and RPBE the boundary binds the guest. They span 0.32 eV, or 12% of the largest."}, "cohesion": {"method": "The cell is parted at the weakest cut that was found for the clean boundary (others may be as weak) by 13 Å of vacuum, with a dipole correction, and relaxed. The change in the work of separation is the guest's energy on the faces less that in its lowest form at the boundary (Rice and Wang's measure), so a positive one strengthens it and a negative one embrittles it. This is ideal brittle parting, with no plasticity, and it matters only as far as the guest gathers there. r²SCAN relaxed 5 of the potential's forms on the faces.", "lab_check": "This sort passed its lab check, of the sign of a guest's effect on cohesion in metals. Most of those measurements are loose, and the size of the change is unchecked.", "with_the_guest_in_its_lowest_form_on_or_just_under_either_face": {"form": "added, 2.0 Å beyond the outermost plane of a face", "r²SCAN": {"guest_to_neighbours_A": {"Mo": [2.5, 2.5]}, "largest_move_of_the_host_A": 0.08, "guest_Bader_charge_e": -0.66, "change_in_work_function_eV": 0.44, "segregation_energy_eV": -6.61}, "change_in_work_of_separation_eV_per_guest": {"r²SCAN": -4.04, "PBEsol": -3.67, "RPBE": -4.03}, "at_this_coverage": {"r²SCAN": {"J_m2": -0.85, "percent_of_the_clean_work": -17.4}}, "agreement": "The methods agree on the sign. In r²SCAN, PBEsol and RPBE it lowers the work of separation of the boundary. They span 0.37 eV, or 9% of the largest."}, "with_the_guest_left_where_that_cut_finds_it": {"form": "2.0 Å beyond the outermost plane of a face, with one Mo site left empty on the other face", "r²SCAN": {"site_without_the_guest": {"neighbours": "7 Mo at a mean 2.80 Å"}, "guest_to_neighbours_A": {"Mo": [2.5, 2.5]}, "largest_move_of_the_host_A": 0.12, "guest_Bader_charge_e": -0.66, "change_in_work_function_eV": 0.44, "segregation_energy_eV": -6.41}, "change_in_work_of_separation_eV_per_guest": {"r²SCAN": -3.85, "PBEsol": -3.44, "RPBE": -3.84}, "at_this_coverage": {"r²SCAN": {"J_m2": -0.81, "percent_of_the_clean_work": -16.6}}, "agreement": "The methods agree on the sign. In r²SCAN, PBEsol and RPBE it lowers the work of this parting, which isn't the easiest. They span 0.41 eV, or 11% of the largest."}}, "structure": {"about": "The lowest form at the boundary, relaxed in r²SCAN, in Å, from the guest outwards. The boundary is normal to z.", "cell": [[4.726, 8.033, 0.0], [-4.726, 8.033, 0.0], [0.0, 0.0, 26.383]], "atoms": "Cl 0.00 0.00 0.00; Mo 0.00 1.07 2.07; Mo 1.60 -0.80 -1.51; Mo -1.60 -0.80 -1.51; Mo 0.00 -2.13 1.01; Mo -1.58 2.84 0.79; Mo 1.58 2.85 0.79; Mo 3.19 1.00 -0.47; Mo 0.00 0.47 -3.35; Mo -3.19 1.00 -0.47; Mo 1.56 2.32 -2.14; Mo -1.57 2.32 -2.14; Mo -1.58 -0.86 3.06; Mo 1.59 -0.86 3.05; Mo 0.00 -2.64 -2.68; Mo 3.17 -2.02 0.85; Mo -3.17 -2.02 0.85; Mo -3.13 1.00 2.07; Mo 3.14 1.00 2.07; Mo -1.57 -3.80 -0.79; Mo 1.57 -3.80 -0.79; Mo 0.00 4.18 -0.81; Mo 3.15 0.43 -3.38; Mo -3.15 0.43 -3.37; Mo -1.56 2.30 3.79; Mo 1.57 2.30 3.79; Mo 0.00 4.19 2.41; Mo -1.58 -3.87 2.44; Mo 1.59 -3.87 2.43; Mo 3.16 -2.64 -2.65; Mo -3.16 -2.64 -2.65; Mo 0.00 0.43 4.99; Mo 1.58 -1.41 -4.55; Mo -1.58 -1.41 -4.55; Mo 0.00 -2.64 4.29; Mo 0.00 -5.20 0.81; Mo 0.00 3.54 -3.93; Mo 1.57 1.69 -5.18; Mo -1.57 1.69 -5.18; Mo -3.15 0.42 4.99; Mo 3.15 0.42 4.99; Mo -3.15 -2.65 4.27; Mo 3.16 -2.65 4.27; Mo 0.00 -5.71 -2.17; Mo 1.58 -4.49 -3.92; Mo -1.58 -4.48 -3.92; Mo 0.00 -0.16 -6.38; Mo -1.57 -1.42 6.16; Mo 1.58 -1.42 6.16; Mo 0.00 3.54 5.56; Mo 0.00 -3.25 -5.80; Mo 0.00 -5.73 3.79; Mo 3.15 -0.17 -6.40; Mo -3.15 -0.17 -6.40; Mo -1.57 1.68 6.80; Mo 1.58 1.68 6.80; Mo 0.00 7.16 -1.40; Mo -1.57 -4.49 5.56; Mo 1.58 -4.49 5.56; Mo 0.00 2.92 -7.06; Mo 1.57 4.77 -5.78; Mo -1.57 4.77 -5.78; Mo 0.00 7.18 3.00; Mo 0.00 -0.18 8.02; Mo 0.00 6.63 -4.53; Mo -1.57 -2.04 -7.64; Mo 1.57 -2.04 -7.65; Mo 0.00 -3.27 7.42; Mo 0.00 -6.34 -5.18; Mo -1.58 1.09 -8.21; Mo 1.58 1.09 -8.21; Mo -3.15 -0.18 8.02; Mo 3.15 -0.18 8.02; Mo 1.58 -5.11 -7.04; Mo -1.58 -5.11 -7.04; Mo -1.57 4.77 7.41; Mo 1.58 4.77 7.41; Mo 0.00 6.62 6.15; Mo 0.00 2.92 8.68; Mo 0.00 -6.35 6.81; Mo 0.00 -0.80 -9.40; Mo 1.58 -2.04 9.27; Mo -1.57 -2.04 9.27; Mo 0.00 6.00 -7.64; Mo 0.00 -3.89 -8.93; Mo 3.15 -0.80 -9.41; Mo -3.15 -0.80 -9.41; Mo -1.57 4.15 -8.92; Mo 1.58 4.15 -8.92; Mo -1.57 1.08 9.84; Mo 1.58 1.08 9.84; Mo -1.57 -5.12 8.68; Mo 1.58 -5.12 8.68; Mo 0.00 2.37 -10.19; Mo 0.00 -6.94 -8.21; Mo -3.15 2.37 -10.18; Mo 3.15 2.37 -10.18; Mo 0.00 5.99 9.27; Mo 0.00 -0.80 11.03; Mo 1.58 -2.68 -10.77; Mo -1.58 -2.68 -10.77; Mo 1.58 0.52 -11.11; Mo -1.58 0.52 -11.11; Mo 0.00 -3.89 10.55; Mo 1.58 4.15 10.55; Mo -1.57 4.15 10.55; Mo -3.15 -0.80 11.03; Mo 3.15 -0.80 11.03; Mo 0.00 5.35 -10.77; Mo 0.00 -6.95 9.84; Mo 0.00 2.37 11.81; Mo 0.00 -1.32 -12.38; Mo 3.15 2.37 11.81; Mo -3.15 2.37 11.81; Mo 1.58 -2.68 12.40; Mo -1.58 -2.68 12.40; Mo 3.15 -1.32 -12.38; Mo -3.15 -1.32 -12.38; Mo 1.58 0.52 12.74; Mo -1.58 0.52 12.74; Mo -1.58 3.56 -12.38; Mo 1.58 3.56 -12.38; Mo 0.00 -4.47 -12.38; Mo 0.00 -7.52 -11.11; Mo 0.00 5.35 12.40; Mo 0.00 -7.52 12.74"}, "run_times": ["relaxations with the learned potential PET-MAD, which propose the guest's sites, 3 runs (126 to 128 atoms): 167 to 327 s each on 16 vCPUs (AMD EPYC).", "r²SCAN relaxation, 18 runs (126 to 129 atoms): 177 to 1,279 s each on 8 vCPUs (AMD EPYC, Intel Xeon).", "r²SCAN single point, with a search for lower electronic states, in the DFT code (128 atoms): 340 s on 16 vCPUs (AMD EPYC).", "r²SCAN single point, with a search for lower electronic states, in the DFT code, 2 runs (126 to 128 atoms): 35 to 80 s each on one H100.", "PBEsol stresses of the perfect crystal, for its lattice, in the DFT code (1 atoms): 5 s on 16 vCPUs (AMD EPYC).", "PBEsol single point, with a search for lower electronic states, in the DFT code, 6 runs (126 to 128 atoms): 21 to 38 s each on one H200.", "RPBE stresses of the perfect crystal, for its lattice, in the DFT code (1 atoms): 4 s on 16 vCPUs (AMD EPYC).", "RPBE single point, with a search for lower electronic states, in the DFT code, 2 runs (126 to 128 atoms): 24 to 36 s each on one H100.", "RPBE single point, with a search for lower electronic states, in the DFT code, 5 runs (126 to 128 atoms): 22 to 41 s each on one H200.", "r²SCAN single point, with a search for lower electronic states, in the DFT code, 11 runs (126 to 127 atoms): 40 to 79 s each on one H200.", "r²SCAN relaxation, 4 runs (126 to 127 atoms): 15 to 27 s each on one H200.", "r²SCAN relaxation, 3 runs (126 to 127 atoms): 492 to 668 s each on 16 vCPUs (AMD EPYC, Intel Xeon).", "r²SCAN relaxation, 2 runs (126 atoms): 40 to 50 s each on one H100.", "PBEsol single point, with a search for lower electronic states, in the DFT code (126 atoms): 41 s on one H100."]}